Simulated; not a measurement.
{"property": "how strain changes a point defect's energies", "host": "zinc-blende GaP", "formula": "GaP", "defect": "Cd on a site of Ga paired with O on a site of P", "symbol": "Cd_Ga–O_P", "method": "Plane-wave PAW DFT, in a supercell of 256 sites with one k-point away from Γ, Gaussian smearing of 0.01 eV and no symmetry, at 0 K and without vibrations, dispersion or spin–orbit coupling. Each charge starts from its own lowest site, structure and spin, which a search of many sites, rebonded shapes and random moves had found in r²SCAN and HSE06, without strain and with an older build. HSE06 relaxed the atoms to 0.005 eV/Å without strain, and to 0.01 at each strain of the series. DD-r²SCAN and r²SCAN each moved the atoms again, without strain. Each method has its own lattice and elastic constants, and its cutoff's middle is 510 eV in HSE06, 570 eV in DD-r²SCAN and 570 eV in r²SCAN. DD-r²SCAN is a dielectric-dependent global hybrid on r²SCAN, whose 10.7% of exact exchange is the inverse of r²SCAN's optical permittivity. G₀W₀ gives only the slope of the host's gap, on r²SCAN's orbitals and lattice and among 6×6×6 k-points. Each relaxed cell was searched for lower electronic states. A strained one starts from the unstrained structure and magnetic order, so another form may come lower under strain. Dipoles come from the stress less the perfect supercell's, averaged over the defect's own symmetry. Charged formation energies have Kumagai and Oba's correction, with r²SCAN's static permittivity and its slope in the strain. Their dipoles take the band edge's own slope, in place of the program's estimated offset.", "known_error": "Against measurements, and as a share of their mean size, HSE06 missed the volumes of 12 dopants in Si, Ge, GaAs and diamond by 20% on average, the pressure shifts of 16 levels in Si, Ge, GaAs and InP by 19%, and the traceless dipoles of 6 defects in Si and diamond by 26%, with every clear sign right. Most of those levels' shifts are largely the band's own. No other host was checked, and so no oxide or nitride.", "definitions": "Strain and stress are positive in tension. The conventional cell's a lies along x and its b in the plane of x and y, and tensors are listed as xx, yy, zz, yz, xz and xy. The elastic dipole is minus the formation energy's slope in the strain, with the atoms' chemical potentials fixed. The relaxation volume is that energy's slope in the pressure, where 1 Å³ is 6.24 meV/GPa. It's the crystal's change of volume at a fixed number of sites. An atom's listed neighbours are only its nearest, and may leave out bonds that are over about a tenth longer. A charged defect's values depend on where its electrons go, and have the Fermi level tied to the valence band's top unless they name the conduction band. Where a strain splits either edge, dipoles and slopes take its mean, while the series takes the highest valence state and the lowest conduction one. Under biaxial strain the crystal is a film on the named plane with a free face, and under uniaxial stress a bar along the named direction with free sides, both by linear elasticity. Slopes are for the printed orientation under each equivalent plane or direction. The series takes at each sign the one that lowers the energy most, as if the defect could turn. Each charge is oriented and turned by itself, so the difference of two charges' printed slopes needn't be a level's.", "notes": [], "host_crystal": {"space_group": "F-43m", "a_b_c_Å": {"HSE06": [5.465, 5.465, 5.465], "DD-r²SCAN": [5.444, 5.444, 5.444], "r²SCAN": [5.452, 5.452, 5.452]}, "volume_per_atom_Å3": {"HSE06": 20.4, "DD-r²SCAN": 20.17, "r²SCAN": 20.26}, "bulk_modulus_GPa": {"HSE06": 88, "DD-r²SCAN": 91, "r²SCAN": 88}, "elastic_constants_in_HSE06_GPa": {"C11": 142, "C12": 61, "C44": 72}, "band_gap_eV": {"HSE06": 2.27, "DD-r²SCAN": 2.35, "r²SCAN": 1.85}, "gap_under_pressure_meV_per_GPa": {"HSE06": -19.7, "DD-r²SCAN": -18.0, "r²SCAN": -19.1, "G₀W₀": -13.3}, "dipole_to_add_per_unit_charge_for_the_conduction_band_in_HSE06_eV": [-1.7, -1.7, -1.7, 0.0, 0.0, 0.0]}, "states": [{"charge": 0, "net_spin_μB": 0, "structure_in_HSE06": {"point_group_within_0.04_Å": "3m", "in_words": "One Cd has 3 P at 2.49 Å and 1 O at 2.72 Å, and lies on a site of Ga, which in the perfect crystal has 4 neighbours at a mean 2.37 Å. One O has 3 Ga at 2.04 Å, and lies 0.37 Å from a site of P, which in the perfect crystal has 4 neighbours at a mean 2.37 Å.", "nearest_atoms_Å": ["Cd -0.79 0.79 -0.79", "O 0.79 -0.79 0.79", "Ga -0.60 -1.85 1.85", "Ga 1.85 0.60 1.85", "Ga 1.85 -1.85 -0.60", "P -2.21 -0.67 -2.21", "P 0.67 2.21 -2.21", "P -2.21 2.21 0.67"]}, "Bader_charges_and_volumes_in_HSE06": "Cd +0.67 e and 21.5 Å³; O -1.31 e and 15.9 Å³; the perfect host's Ga +0.97 e and 14.6 Å³; the perfect host's P -0.97 e and 26.2 Å³", "elastic_dipole_eV": {"HSE06": [-4.4, -4.4, -4.4, -1.0, 1.0, -1.0], "DD-r²SCAN": [-4.9, -4.9, -4.9, -0.9, 0.9, -0.9], "r²SCAN": [-4.7, -4.7, -4.7, -0.8, 0.8, -0.8]}, "relaxation_volume_Å3": {"HSE06": -8.0, "DD-r²SCAN": -8.6, "r²SCAN": -8.5}, "slopes_of_the_formation_energy": {"meV_per_%_of_biaxial_strain": {"(0 0 1), (0 1 0), (1 0 0)": {"HSE06": 50, "DD-r²SCAN": 56, "r²SCAN": 54}}, "meV_per_%_of_strain_under_uniaxial_stress": {"[1 1 0], [1 0 -1], [0 1 1]": {"HSE06": 35, "DD-r²SCAN": 36, "r²SCAN": 34}, "[1 -1 0], [0 1 -1], [1 0 1]": {"HSE06": 14, "DD-r²SCAN": 18, "r²SCAN": 19}}}}, {"charge": -2, "net_spin_μB": 0, "structure_in_HSE06": {"point_group_within_0.04_Å": "m", "in_words": "One Cd has 1 O at 2.35 Å, 3 P at 2.58 to 2.72 Å and 1 Ga at 2.81 Å, and lies 0.65 Å from a site of Ga, which in the perfect crystal has 4 neighbours at a mean 2.37 Å. One O has 2 Ga at 1.85 Å, and lies 0.96 Å from a site of P, which in the perfect crystal has 4 neighbours at a mean 2.37 Å. The host's other largest moves are Ga by 0.43 Å.", "nearest_atoms_Å": ["Cd -0.35 -1.06 0.35", "O 0.35 1.06 -0.35", "Ga -0.70 1.65 -1.76", "Ga 1.76 1.65 0.70", "P -2.16 -2.62 -0.63", "P 0.63 -2.62 2.16", "P -2.08 0.14 2.08", "Ga 1.63 -1.24 -1.63"]}, "Bader_charges_and_volumes_in_HSE06": "Cd +0.70 e and 19.7 Å³; O -1.33 e and 14.7 Å³", "elastic_dipole_eV": {"HSE06": [-5.3, 3.3, -5.3, 3.7, 0.0, -3.7], "DD-r²SCAN": [-5.6, 3.4, -5.6, 3.9, 0.0, -3.9], "r²SCAN": [-5.5, 3.1, -5.5, 3.8, 0.0, -3.8]}, "relaxation_volume_Å3": {"HSE06": -4.5, "DD-r²SCAN": -4.6, "r²SCAN": -4.8}, "relaxation_volume_with_the_Fermi_level_at_the_conduction_band_Å3": {"HSE06": 1.8, "DD-r²SCAN": 1.2, "r²SCAN": 1.3}, "slopes_of_the_formation_energy": {"meV_per_%_of_biaxial_strain": {"(0 0 1), (1 0 0)": {"HSE06": -25, "DD-r²SCAN": -25, "r²SCAN": -23}, "(0 1 0)": {"HSE06": 134, "DD-r²SCAN": 140, "r²SCAN": 137}}, "meV_per_%_of_strain_under_uniaxial_stress": {"[1 1 0], [0 1 -1]": {"HSE06": 26, "DD-r²SCAN": 27, "r²SCAN": 27}, "[1 -1 0], [0 1 1]": {"HSE06": -51, "DD-r²SCAN": -52, "r²SCAN": -49}, "[1 0 -1], [1 0 1]": {"HSE06": 65, "DD-r²SCAN": 68, "r²SCAN": 67}}}}], "levels": [{"transition": "(0/-2)", "above_the_valence_band_eV": {"HSE06": 1.87, "DD-r²SCAN": 1.86, "r²SCAN": 1.55}, "growth_of_its_distance_from_the_valence_band_meV_per_GPa": {"HSE06": 11, "DD-r²SCAN": 13, "r²SCAN": 12}, "growth_of_its_distance_from_the_conduction_band_meV_per_GPa": {"HSE06": -31, "DD-r²SCAN": -31, "r²SCAN": -31}}], "agreement_of_the_methods": "Each of the defect's volumes and slopes has 3 methods. Of the 13 that aren't close to zero, they agree on every sign, and their range is a median 7% of the largest size. They agree on the order of the charges' volumes.", "series_in_HSE06": {"hydrostatic_pressure": {"volume_change_%": [-1.5, 0.0, 1.5], "pressure_GPa": [1.36, 0.0, -1.27], "band_gap_eV": [2.246, 2.271, 2.295], "charge_0": {"change_in_formation_energy_meV": [-71, 0, 60], "mean_distance_from_Cd_to_its_3_nearest_P_Å": [2.485, 2.487, 2.487], "mean_distance_from_O_to_its_3_nearest_Ga_Å": [2.041, 2.043, 2.043]}, "charge_-2": {"change_in_formation_energy_meV": [-41, 0, 30], "mean_distance_from_Cd_to_its_1_nearest_O_Å": [2.338, 2.351, 2.364], "mean_distance_from_O_to_its_2_nearest_Ga_Å": [1.845, 1.85, 1.855]}, "(0/-2)_above_the_valence_band_eV": [1.886, 1.871, 1.856]}, "biaxial_strain_on_(0 0 1)_unless_another_is_named": {"strain_%": [-2.0, -1.0, 0.0, 1.0, 2.0], "stress_GPa": [-3.21, -1.55, 0.0, 1.46, 2.82], "volume_change_per_unit_strain": 1.14, "band_gap_eV": [2.047, 2.16, 2.271, 2.114, 1.96], "rise_of_the_valence_top_beyond_its_mean_slope_meV": [82, 39, 0, 71, 138], "what_spin–orbit_coupling_would_add_to_that_rise_meV": [-1, -1, 0, -19, -24], "charge_0": {"change_in_formation_energy_meV": [-130, -58, 0, 43, 70], "mean_distance_from_Cd_to_its_3_nearest_P_Å": [2.482, 2.485, 2.487, 2.487, 2.487], "mean_distance_from_O_to_its_3_nearest_Ga_Å": [2.038, 2.042, 2.043, 2.043, 2.043]}, "charge_-2": {"plane": ["(0 1 0)", "(0 1 0)", null, "(0 0 1)", "(0 0 1)"], "change_in_formation_energy_meV": [-476, -223, 0, -173, -351], "mean_distance_from_Cd_to_its_1_nearest_O_Å": [2.372, 2.361, 2.351, 2.372, 2.398], "mean_distance_from_O_to_its_2_nearest_Ga_Å": [1.833, 1.841, 1.85, 1.851, 1.852]}, "(0/-2)_above_the_valence_band_eV": [1.698, 1.789, 1.871, 1.763, 1.661]}, "uniaxial_stress_along_[1 1 0]_unless_another_is_named": {"strain_%": [-1.0, 0.0, 1.0], "stress_GPa": [-1.5, 0.0, 1.44], "volume_change_per_unit_strain": 0.56, "band_gap_eV": [2.176, 2.271, 2.184], "rise_of_the_valence_top_beyond_its_mean_slope_meV": [60, 0, 34], "what_spin–orbit_coupling_would_add_to_that_rise_meV": [-17, 0, -6], "charge_0": {"direction": ["[1 1 0]", null, "[1 -1 0]"], "change_in_formation_energy_meV": [-38, 0, 10], "mean_distance_from_Cd_to_its_3_nearest_P_Å": [2.484, 2.487, 2.481], "mean_distance_from_O_to_its_3_nearest_Ga_Å": [2.038, 2.043, 2.036]}, "charge_-2": {"direction": ["[1 0 1]", null, "[1 -1 0]"], "change_in_formation_energy_meV": [-192, 0, -124], "mean_distance_from_Cd_to_its_1_nearest_O_Å": [2.345, 2.351, 2.348], "mean_distance_from_O_to_its_2_nearest_Ga_Å": [1.845, 1.85, 1.851]}, "(0/-2)_above_the_valence_band_eV": [1.794, 1.871, 1.804]}}, "run_times": ["HSE06 relaxation and search for lower states of the perfect supercell, in the DFT code (256 atoms): 81 s on one H100.", "HSE06 relaxation and search for lower states, in the DFT code, 2 runs (256 atoms): 90 to 94 s each on one H100.", "HSE06 relaxations and searches for lower states under strain of the perfect supercell, in the DFT code, 5 runs (256 atoms): 134 to 281 s each on one H200.", "HSE06 relaxations and searches for lower states under strain of the perfect supercell, in the DFT code (256 atoms): 145 s on one H100.", "HSE06 relaxations and searches for lower states under strain, in the DFT code, 2 runs (256 atoms): 668 to 683 s each on one H100.", "DD-r²SCAN relaxation and search for lower states of the perfect supercell, in the DFT code (256 atoms): 99 s on one H200.", "DD-r²SCAN relaxation and search for lower states, in the DFT code, 2 runs (256 atoms): 111 to 113 s each on one H100.", "r²SCAN relaxation and search for lower states of the perfect supercell, in the DFT code (256 atoms): 223 s on 32 vCPUs (AMD EPYC).", "r²SCAN relaxation and search for lower states, in the DFT code, 2 runs (256 atoms): 382 to 408 s each on 32 vCPUs (AMD EPYC 9755, Intel Xeon 6975P-C)."]}